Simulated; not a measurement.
{"formula": "MgHgSe2", "space_group": "P-4m2", "property": "band gap", "method": {"name": "HSE06, without phonons or spin–orbit coupling, but for the values that name the coupling", "program": "dft", "known_error": "In our tests on 150 semiconductors to which it gave 1 to 4 eV, HSE06 missed the measured gap by 0.3 eV on average, and was up to about 1 eV too narrow in ionic ones."}, "notes": ["The change that spin–orbit coupling makes to the gap is from HSE06 made self-consistent with it.", "In our tests on 16 gaps under 4 eV, HSE06 with the coupling was 0.2 eV narrower than measured on average, and it can be 1 eV narrower in an ionic crystal."], "structure": {"cell": {"a": 4.298, "c": 5.941}, "sites": [["Mg", "1a", 0, 0, 0], ["Hg", "1c", 0.5, 0.5, 0.5], ["Se", "2g", 0, 0.5, 0.2355]], "relaxed_in": "r²SCAN+rVV10", "starting_structure": "a guess, made by putting other elements into a structure that a learned potential had relaxed, and scaling its cell"}, "values": {"band_gap_eV": 1.51, "gap_type": "direct", "valence_top_at": "Γ", "conduction_bottom_at": "Γ", "least_direct_gap_eV": 1.51, "band_gap_with_spin_orbit_eV": 1.39, "least_direct_gap_with_spin_orbit_eV": 1.39}, "ground_state": {"method": "r²SCAN+rVV10", "program": "dft", "energy_above_hull_meV_per_atom": 37, "band_gap_eV": 1.03, "band_gap_with_spin_orbit_eV": 0.93, "magnetic_order": "none"}, "run_times": {"this_property": ["HSE06 single point with band energies (4 atoms, 245 k-points, bands at 3 k-points): 26 s on 16 vCPUs (AMD EPYC).", "HSE06 single point (4 atoms, 32 k-points): 7 s on 16 vCPUs (AMD EPYC).", "HSE06+SOC single point (4 atoms, 32 k-points): 18 s on 16 vCPUs (AMD EPYC).", "Together these used 14 vCPU-minutes."]}}